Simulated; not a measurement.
{"capacitor": "A film of wurtzite AlN (0001), 8 cation planes thick, at the polar bulk's lattice, between C-ended TiC(111) electrodes", "model": "It's a periodic stack at 0 K, which starts as one domain with abrupt, coherent interfaces, though the search may move their outermost anions. One slab of the electrode joins the film's top to the next image's bottom, which shorts the capacitor. The cell's area is 8.3 Å², each plane has 1 of the film's cations, and the electrodes are strained onto it. Unless a change is named, the film starts stoichiometric, in whole bilayers. Polarisation is counted from the flat, layered form's, so it points to the metal-polar face.", "method": "Plane-wave PAW DFT in VASP 6.6.1 at 520 eV, with 16 irreducible k-points, Gaussian smearing of 0.15 eV and no spin. For each face the learned potential PET-MAD proposed structures, from a basin-hopping search of the registry and the outermost atoms' places, at one orientation of the electrode. Where it found several low ones, they were ranked by three DFT steps each, in a film of 6 cation planes whose middle was held as in the bulk. The whole stack's atoms and its third cell vector were then relaxed in r²SCAN+rVV10, with PET-MAD proposing the steps. Every other method is a single point on that structure. A barrier is the distance from the Fermi level to the film's band edge, extrapolated to its outermost cations along the straight line of the electrostatic potential at its middle's atoms, whose slope is the field. In a polar (001) fluorite that line is fitted with a tail from each face, which falls to 31% a plane, so its field is the one that the middle would have without the faces' distortions. r²SCAN+rVV10's edges are those of a crystal that repeats the film's middle, on a Γ-centred mesh and without spin–orbit coupling. Each other method's edges are those, moved by its difference from r²SCAN+rVV10 in the bulk. r²SCAN+rVV10, PBEsol, LDA and RPBE, whose gaps are too small, are each self-consistent in the whole stack, as is TASK, whose gap is wider. The values with HSE06's edges keep r²SCAN+rVV10's potential and Fermi level in the stack. Here HSE06 is also self-consistent in the whole stack, electrode included, on a coarser mesh of 6 irreducible k-points. Its difference from r²SCAN+rVV10 on that mesh is added to r²SCAN+rVV10's values on the usual one. A hybrid isn't reliable in metals, so neither HSE06 value is a reference for the other. As a second code, Quantum ESPRESSO 7.5 repeats PBEsol on the same structure and k-points, with PseudoDojo's norm-conserving pseudopotentials at 84 Ry.", "known_errors": "These ideal interfaces miss our marks against measured ones, which are rough, oxidised and full of defects. Our 52 barriers with HSE06's edges are a mean of 0.6 eV (28%) off, counting three that we couldn't calculate as wholly wrong, and their changes between electrodes 0.47 eV (94%), with 71% of signs right. In GaN the Fermi level always came out too near the valence band, by up to 1.2 eV. In our own tests, HSE06 in the whole stack differed from its edges alone by a mean of 0.15 eV, and by up to 0.7 (25%). An electrode twice as thick moved two stacks' barriers by up to 0.07 eV (3%), and Quantum ESPRESSO matched VASP's PBEsol barriers to a mean of 0.01 eV (under 1%). Faces of nearly the same energy can have very different barriers, and the search can miss a lower one. Between HfO₂, Hf₀.₅Zr₀.₅O₂ and ZrO₂ on one electrode, beyond the usual shift between those films, 30% of the barriers differed by over 0.25 eV (14% of their mean), and the worst by 2.5 eV, which can reverse the change on switching. So such a difference may come from the face that was found, and not from the film or electrode.", "numerical_checks": "The relaxation took 5 DFT points, and left a largest force of 0.030 eV/Å. A single point with spin kept some moments, but changed the energy by under 0.005 eV a cell, which is too little to tell whether the stack is magnetic. A finer k-mesh moves PBEsol's barriers by up to 0.017 eV (0.4% of its gap), and the voltage across the film from 2.419 to 2.400 V (by 1%).", "the_film's_bulk": {"lattice": "stress-free", "atoms_in_its_cell": 4, "that_cell's_r²SCAN+rVV10_edges_A": [3.101, 3.101, 4.968], "angles_deg": [90.0, 90.0, 120.0], "gaps_eV": {"r²SCAN+rVV10": 4.93, "PBEsol": 4.22, "LDA": 4.32, "RPBE": 4.34, "TASK": 6.01, "HSE06": 5.67}, "the_polar_phase's_r²SCAN+rVV10_polarisation_across_the_film_uC_per_cm2": 135.2, "its_PBEsol_optical_permittivity": 4.7}, "the_electrodes": {"crystal": "rock-salt TiC", "face": "C-ended TiC(111)", "r²SCAN+rVV10_bulk_a_b_c_A": [4.319, 4.319, 4.319], "principal_strains_to_fit_the_film_percent": [1.5, 1.5], "atomic_planes": 7, "atoms_in_its_first_plane": {"C": 1}}, "outcome_polarised_upwards": "It stays polar, with 105% of the bulk's polarisation across its middle.", "barriers_at_the_bottom_and_top_eV": {"HSE06's edges on r²SCAN+rVV10's line-up": {"for_electrons": [1.45, 4.17], "for_holes": [4.28, 1.57]}, "r²SCAN+rVV10": {"for_electrons": [1.36, 4.07], "for_holes": [3.63, 0.92]}, "PBEsol": {"for_electrons": [1.04, 3.46], "for_holes": [3.25, 0.83]}, "LDA": {"for_electrons": [1.15, 3.54], "for_holes": [3.24, 0.85]}, "RPBE": {"for_electrons": [1.08, 3.56], "for_holes": [3.32, 0.84]}, "TASK": {"for_electrons": [2.01, 5.05], "for_holes": [4.06, 1.02]}, "HSE06 in the whole stack": {"for_electrons": [1.63, 4.56], "for_holes": [4.1, 1.18]}, "PBEsol in Quantum ESPRESSO": {"for_electrons": [1.02, 3.45], "for_holes": [3.25, 0.82]}}, "upward_field_in_the_film_MV_per_cm": {"r²SCAN+rVV10": 15.5, "PBEsol": 13.8, "LDA": 13.7, "RPBE": 14.2, "TASK": 17.4, "HSE06 in the whole stack": 16.7, "PBEsol in Quantum ESPRESSO": 13.9}, "barriers_on_the_coarser_mesh_eV": {"r²SCAN+rVV10": {"for_electrons": [1.37, 4.1], "for_holes": [3.62, 0.89]}, "HSE06": {"for_electrons": [1.64, 4.59], "for_holes": [4.09, 1.15]}}, "run_times": ["search for an interface's structure with the learned potential PET-MAD, 2 runs (15 atoms): 75 to 87 s each on 32 vCPUs (AMD EPYC, Intel Xeon).", "first relaxation of a capacitor with the learned potential PET-MAD, 3 runs (19 to 23 atoms): 9 to 17 s each on 8 vCPUs (AMD EPYC).", "PBEsol single points of a capacitor, and of a crystal that repeats its film's middle, in Quantum ESPRESSO (23 atoms): 82 s on 32 vCPUs (AMD EPYC)."]}